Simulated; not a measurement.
{"formula": "Ta3P6TeO24", "space_group": "R3", "property": "Bader charges", "method": {"name": "r²SCAN, with Bader's analysis of the density", "program": "our DFT code", "known_error": "In our tests on over 100 crystals, our DFT code's and VASP's mean charges of an element differed by 0.01 e in the median, and by about 0.3 e at most, in perchlorates, where our DFT code's match a calculation with all the electrons."}, "notes": ["Sites are numbered by element in the order of the structure's list, and are given only where an element's atoms differ by 0.05 e or more.", "A Bader charge is not an oxidation state: in a salt it's usually smaller, and in an alloy it also counts how the atoms share the space.", "Our own script averages the atoms' charges, and gives any maximum of the density on a bond between two like atoms of a non-metal or metalloid to those atoms.", "The values leave out spin–orbit coupling.", "The remaining notes are on the crystal's structure and ground state.", "The magnetic orders were compared without spin–orbit coupling, which is strong on Ta, and can change which is lowest.", "r²SCAN can choose the wrong magnetic order, or give one to a crystal that really has none."], "caution": "The crystal's structure or ground state is in some doubt; see the notes after the results.", "structure": {"cell": {"a": 8.737, "c": 22.33}, "sites": [["Ta", "3a", 0, 0, 0], ["Ta", "3a", 0, 0, 0.2149], ["Ta", "3a", 0, 0, 0.4973], ["P", "9b", -0.0028, 0.7161, 0.6065], ["P", "9b", 0.0158, 0.2831, 0.1053], ["Te", "3a", 0, 0, 0.7129], ["O", "9b", 0.0199, 0.1893, 0.163], ["O", "9b", 0.0134, 0.8234, 0.5499], ["O", "9b", 0.0723, 0.2157, 0.0514], ["O", "9b", 0.0759, 0.2419, 0.7649], ["O", "9b", 0.1459, 0.6701, 0.9298], ["O", "9b", 0.156, 0.4799, 0.114], ["O", "9b", 0.1863, 0.7382, 0.3249], ["O", "9b", 0.1747, 0.7301, 0.6192]], "relaxed_in": "r²SCAN", "starting_structure": "a guess, made by putting other elements into another crystal's structure, and relaxing or resizing it with learned potentials"}, "values": {"mean_charges_e": {"Ta": 3.05, "P": 3.91, "Te": 2.69, "O": -1.47}, "charges_of_unlike_sites_e": {"Ta1": 2.84, "Ta2": 3.13, "Ta3": 3.16}, "mean_basin_volumes_Å3": {"Ta": 9.5, "P": 2.8, "Te": 13.5, "O": 16.5}}, "ground_state": {"method": "r²SCAN", "program": "our DFT code", "energy_above_hull_meV_per_atom": 23, "magnetic_order": "ferromagnetic"}, "notes_on_the_results": {"notes": ["The basins leave out 8% of the cell, where the density is under 0.001 electrons per bohr³.", "The remaining notes are on the crystal's structure and ground state.", "Without a U, the gap in r²SCAN of a compound with moments on an open d shell can be several times too narrow."]}, "run_times": {"this_property": ["Our DFT code, r²SCAN single point with Bader charges (34 atoms, 98 k-points, spin-polarised): 71 s on 16 vCPUs (AMD EPYC)."]}}